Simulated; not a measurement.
{"formula": "Sr2Ti7O16", "space_group": "R-3", "property": "band gap", "method": {"name": "HSE06, without phonons or spin–orbit coupling, but for the values that name the coupling", "program": "dft", "known_error": "In our tests on 35 oxides of early transition metals to which it gave over 4 eV, HSE06's gap was always wider than the measured one, mostly an edge of absorption, by 1.0 eV on average."}, "notes": ["HSE06's band edges were sought on its k-mesh, at points where the ground state's bands lie at or near their edges, and where its own levels pointed to a narrower gap. So a place that symmetry doesn't fix is usually taken from those bands, and is only rough.", "Coordinates of k are in the reciprocal axes of the conventional cell."], "structure": {"cell": {"a": 6.094, "c": 25.025}, "sites": [["Sr", "6c", 0, 0, 0.3333], ["Ti", "3a", 0, 0, 0], ["Ti", "18f", 0.0007, 0.3731, 0.8831], ["O", "6c", 0, 0, 0.2323], ["O", "6c", 0, 0, 0.4322], ["O", "18f", 0.0059, 0.2698, 0.9551], ["O", "18f", 0.0171, 0.2837, 0.1373]], "relaxed_in": "r²SCAN", "starting_structure": "a guess, made by putting other elements into a known structure and scaling its cell"}, "values": {"band_gap_eV": 4.16, "gap_type": "indirect", "valence_top_at": "zone-boundary point k = (0, 0, 1.5)", "conduction_bottom_at": "near k = (0.33, −0.05, 1.44)", "least_direct_gap_eV": 4.22, "least_direct_gap_at": "zone-boundary point k = (0, 0, 1.5)", "band_gap_with_spin_orbit_eV": 4.16}, "ground_state": {"method": "r²SCAN", "program": "dft", "energy_above_hull_meV_per_atom": 69, "band_gap_eV": 2.97, "magnetic_order": "none"}, "notes_on_the_results": {"notes": ["Spin–orbit coupling doesn't change the gap in r²SCAN on this structure, and so is taken not to change HSE06's."]}, "run_times": {"this_property": ["HSE06 single point with band energies (25 atoms, 49 k-points, bands at 2 k-points): 91 s on 16 vCPUs (AMD EPYC).", "r²SCAN+SOC single point with band energies (25 atoms, 49 k-points, with a search for the band edges over many further k-points): 7.5 min on 16 vCPUs (AMD EPYC).", "Together these used 2.4 vCPU-hours.", "Of these, the runs added for a study of the band edges with spin–orbit coupling (methods run: r²SCAN+SOC) used 2.0 vCPU-hours.", "A calculation may also rest on runs that weren't added for it."]}}